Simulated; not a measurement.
{"material": "F-43m GaSb(110) on R-3c AlF₃(11-20)", "family": "junctions of semiconductors and insulators", "design": {"substrate": "AlF3", "film": "GaSb", "fit": 1}, "method": "One abrupt interface between two stoichiometric slabs in vacuum, at 0 K, with the film strained to the substrate. Indices are on the axes of each space group's standard setting. Each crystal was relaxed beforehand in r²SCAN+rVV10 in VASP. The learned potential PET-MAD ranked its faces and endings, and with D3 chose the arrangement, and but for magnetic metals and some other magnets set the film's thinning and inner displacements and each slab's far face, which DFT holds as they are. r²SCAN+rVV10 in our DFT code (PAW, 480 eV, dipole correction) relaxed up to 6 Å on each side of the interface, and the same atoms of each slab alone, for up to three pairs of endings. The values are those of the pair with the highest work of separation less the cost of its two cuts, which is the potential's less what the bare slabs gain in DFT. Band edges are those of the unstrained bulk crystals in HSE06, plus any spin–orbit shift from r²SCAN in VASP, lined up by the atoms' potentials in each slab's middle, and followed to the interface along any field there.", "check_against_measurements": {"summary": "The valence offsets were compared with published measurements on 103 pairs, whatever face was measured, and the conduction offsets on 40, many of them derived from measured gaps. They were 0.91 and 0.93 eV off (root mean square). Half of the valence offsets were within 0.38 eV, but 19 missed by over 1 eV, and the worst by 3.9 eV. Sorted afterwards, those with a face that is said to be made neutral by a partly filled plane, or with a warning of a field, did no better than predicting no change, and those with a gap of over 6 eV were about 1.2 eV off. The work and the dipole are unchecked. About a fifth of the library was added after this comparison: most of its magnets, ordered alloys and semimetals, every crystal of over 24 atoms, and those with Pr, Nd or a noble gas.", "properties": {"valence offset": {"bar": "missed, with a mean error in a change of 0.92 eV, against a bar of 0.35 and 1.76 for predicting no change", "least_change_taken_as_resolved": "0.95 eV"}, "conduction offset": {"bar": "missed, with a mean error in a change of 0.70 eV, against a bar of 0.35 and 1.42 for predicting no change", "least_change_taken_as_resolved": "0.95 eV"}}}, "known_limit": "Our DFT code often warns that a k-mesh, which is shifted off Γ, lacks the crystal's symmetry. For 107 bulk crystals with that warning, the HSE06 gaps were within 0.1 eV of VASP's. Its effect on the slabs is untested.", "warnings": ["Nothing tests how far the two crystals would react in time, or whether this interface could be grown. Other faces, endings or oxygen contents can give very different values."], "caution": "Some of these results are doubtful; see the notes after them.", "substrate": {"formula": "AlF3", "space_group": "R-3c", "lattice_lengths_A": [4.795, 4.795, 12.48], "face": "(11-20)", "cells_in_the_ending": 1, "outer_planes_before_relaxing": "F₂, F at 0.5 Å, Al₂ at 1.0 Å, F at 1.4 Å", "on_the_relaxed_bare_face": "each element's outermost atom lies at a depth of 0.0 Å for F and 1.4 Å for Al", "hse06_gap_eV": 10.75, "r2scan_rvv10_gap_without_spin_orbit_coupling_eV": 9.22, "spin_orbit_coupling_included": false, "bare_ionisation_energy_eV": 13.93, "bare_electron_affinity_eV": 3.18}, "film": {"formula": "GaSb", "space_group": "F-43m", "lattice_lengths_A": [6.11, 6.11, 6.11], "face": "(110)", "cells_in_the_ending": 1, "outer_planes_before_relaxing": "GaSb, GaSb at 2.2 Å", "on_the_relaxed_bare_face": "each element's outermost atom lies at a depth of 0.0 Å for Sb and 0.8 Å for Ga", "note": "The lattice lengths are the unstrained crystal's, and the bare levels the strained film's.", "hse06_gap_eV": 0.61, "r2scan_rvv10_gap_without_spin_orbit_coupling_eV": 0.49, "spin_orbit_coupling_included": true, "bare_ionisation_energy_eV": 4.54, "bare_electron_affinity_eV": 3.93}, "fit": "4 cells of GaSb(110) on 3 of AlF₃(11-20), with [1-10] along [1-102], in 103.6 Å² and 280 atoms; the film is strained by +2.1% and −3.9% in the plane and +1.1% along its normal", "values": {"valence_offset_eV": 7.73, "conduction_offset_eV": -2.4, "work_of_separation_J_per_m2": 0.43, "shortest_distance_across_A": 2.01, "interface_dipole_eV": -1.65, "alignment": "straddling (type I), with the lower conduction edge in GaSb and the higher valence edge in GaSb"}, "standard_errors": {}, "definitions": {"valence_offset_eV": "The film's valence edge less the substrate's.", "conduction_offset_eV": "The film's conduction edge less the substrate's.", "work_of_separation_J_per_m2": "The energy to part the interface into two relaxed slabs, with the film still strained.", "shortest_distance_across_A": "The shortest distance between an atom of the substrate and one of the film.", "interface_dipole_eV": "How far joining raises the film's levels against the substrate's, from where a common vacuum level puts them."}, "search": ["the learned potential PET-MAD, with D3's dispersion, relaxed 32 placings, and has a work of separation of 0.42 J/m² for this one", "AlF₃ ends, before relaxing and in one cell of its face, in F₂, F at 0.5 Å, Al₂ at 1.0 Å, F at 1.4 Å", "GaSb ends, before relaxing and in one cell of its face, in GaSb, GaSb at 2.2 Å"], "other_endings": [], "bonding": "shortest distance across 2.01 Å (Ga–F, the film's atom first); contacts within 1.17 times their covalent radii and 0.7 Å of both atoms' shortest: Ga–F 1.0 per nm² at 2.01 Å, Sb–Al 1.9 per nm² at 2.82–2.87 Å", "structure": {"cell_A": [[5.392, 6.914, 0.0], [-9.598, 6.914, 0.0], [0.0, 0.0, 57.6]], "symbols": "F F F Al Al F F F F F F Al Al F F F F F F Al Al F F F F F F Al Al F F F F F F Al Al F F F F F F Al Al F F F F F F Al Al F F F F F F Al Al F F F F F F Al Al F F F F F F Al Al F F F F F F Al Al F F F F F F Al Al F F F F F F Al Al F F F F F F Al Al F F F F F F Al Al F F F F F F Al Al F F F F F F Al Al F F F F F F Al Al F F F F F F Al Al F F F F F F Al Al F F F F F F Al Al F F F F F F Al Al F F F F F F Al Al F F F F F F Al Al F F F Ga Sb Ga Sb Ga Sb Ga Sb Ga Sb Ga Sb Ga Sb Ga Sb Ga Sb Ga Sb Ga Sb Ga Sb Ga Sb Ga Sb Ga Sb Ga Sb Ga Sb Ga Sb Ga Sb Ga Sb Ga Sb Ga Sb Ga Sb Ga Sb Ga Sb Ga Sb Ga Sb Ga Sb Ga Sb Ga Sb Ga Sb Ga Sb Ga Sb Ga Sb Ga Sb Ga Sb Ga Sb Ga Sb Ga Sb Ga Sb Ga Sb Ga Sb Ga Sb Ga Sb", "substrate_atoms": 192, "positions_from_the_learned_potential_A": [[-1.37, 9.85, 7.17], [-2.99, 7.42, 7.35], [-7.17, 5.19, 8.21], [-2.15, 6.93, 8.68], [-1.87, 10.36, 8.65], [-1.96, 8.64, 9.29], [-3.42, 10.67, 9.46], [-5.57, 6.61, 9.47], [-8.14, 6.53, 10.09], [-0.84, 10.73, 10.02], [0.51, 8.64, 10.53], [-4.78, 3.45, 10.99], [0.37, 6.92, 11.0], [-4.71, 5.18, 11.46], [-1.12, 7.25, 11.93], [-2.89, 10.03, 11.93], [-0.41, 10.02, 12.44], [-3.61, 7.25, 12.46], [-7.2, 5.19, 12.91], [-2.1, 6.91, 13.4], [-1.91, 10.37, 13.4], [-2.0, 8.64, 13.88], [-3.39, 10.72, 14.35], [-5.62, 6.56, 14.35], [-8.12, 6.56, 14.84], [-0.89, 10.72, 14.84], [0.49, 8.64, 15.31], [-4.8, 3.46, 15.8], [0.4, 6.91, 15.8], [-4.7, 5.19, 16.28], [-1.09, 7.26, 16.75], [-2.92, 10.02, 16.75], [-0.42, 10.02, 17.24], [-3.58, 7.26, 17.24], [-7.2, 5.19, 17.71], [-2.1, 6.91, 18.19], [-1.91, 10.37, 18.19], [-2.0, 8.64, 18.68], [-3.39, 10.72, 19.15], [-5.62, 6.56, 19.15], [-8.12, 6.56, 19.63], [-0.89, 10.72, 19.63], [0.49, 8.64, 20.11], [-4.8, 3.46, 20.59], [0.4, 6.91, 20.59], [-4.7, 5.18, 21.1], [-1.13, 7.29, 21.47], [-2.89, 10.0, 21.48], [-0.41, 10.04, 22.06], [-3.6, 7.26, 22.05], [-1.84, 12.12, 22.57], [-2.07, 6.92, 22.92], [-1.95, 10.35, 22.93], [-1.98, 8.62, 23.44], [-3.47, 10.6, 23.82], [-5.65, 6.57, 24.13], [-8.11, 6.73, 24.51], [-0.98, 10.74, 24.39], [0.72, 8.71, 25.08], [-4.23, 10.31, 25.44], [-4.39, 6.86, 25.42], [-4.07, 12.09, 25.74], [-1.29, 7.46, 25.93], [-2.78, 9.88, 26.17], [-6.37, 9.85, 7.17], [-7.99, 7.42, 7.35], [2.83, 5.19, 8.21], [-7.15, 6.93, 8.68], [-6.87, 10.36, 8.65], [-6.95, 8.64, 9.29], [1.18, 3.76, 9.46], [4.42, 6.61, 9.47], [1.86, 6.53, 10.09], [-5.83, 10.73, 10.02], [-4.49, 8.64, 10.53], [-4.38, 10.36, 10.99], [-4.62, 6.92, 11.0], [-4.31, 12.09, 11.46], [-6.11, 7.25, 11.93], [1.71, 3.12, 11.93], [-5.41, 10.02, 12.44], [-8.61, 7.25, 12.46], [2.8, 5.19, 12.91], [-7.1, 6.91, 13.4], [2.7, 3.46, 13.4], [-7.0, 8.64, 13.88], [1.21, 3.81, 14.35], [4.38, 6.56, 14.35], [1.88, 6.56, 14.84], [-5.89, 10.72, 14.84], [-4.5, 8.64, 15.31], [-4.4, 10.37, 15.8], [-4.6, 6.91, 15.8], [-4.3, 12.1, 16.28], [-6.08, 7.26, 16.75], [1.68, 3.11, 16.75], [-5.42, 10.02, 17.24], [-8.58, 7.26, 17.24], [2.8, 5.19, 17.71], [-7.1, 6.91, 18.19], [2.7, 3.46, 18.19], [-7.0, 8.64, 18.68], [1.21, 3.81, 19.15], [4.38, 6.56, 19.15], [1.88, 6.56, 19.63], [-5.89, 10.72, 19.63], [-4.5, 8.64, 20.11], [-4.4, 10.37, 20.59], [-4.6, 6.91, 20.59], [-4.3, 12.1, 21.11], [-6.06, 7.25, 21.61], [1.67, 3.14, 21.63], [-5.4, 10.03, 22.06], [-8.58, 7.28, 22.07], [2.78, 5.19, 22.64], [-7.09, 6.93, 23.02], [-6.84, 10.37, 23.06], [-6.96, 8.65, 23.51], [1.28, 3.75, 24.09], [4.31, 6.61, 24.04], [1.84, 6.61, 24.57], [-5.84, 10.67, 24.57], [-4.72, 8.56, 25.17], [0.19, 3.51, 25.42], [5.36, 6.88, 25.4], [0.09, 5.22, 25.8], [-3.72, 7.08, 27.01], [1.11, 3.25, 26.86], [-1.77, 2.94, 7.17], [2.01, 7.42, 7.35], [-2.17, 5.19, 8.21], [2.84, 6.93, 8.68], [-2.27, 3.44, 8.65], [-2.35, 1.73, 9.29], [-3.82, 3.76, 9.46], [-0.57, 6.61, 9.47], [-3.14, 6.53, 10.09], [-1.23, 3.81, 10.02], [0.11, 1.72, 10.53], [0.22, 3.45, 10.99], [5.37, 6.92, 11.0], [0.29, 5.18, 11.46], [3.88, 7.25, 11.93], [-3.29, 3.12, 11.93], [-0.81, 3.11, 12.44], [1.39, 7.25, 12.46], [-2.2, 5.19, 12.91], [2.89, 6.91, 13.4], [-2.3, 3.46, 13.4], [-2.4, 1.73, 13.88], [-3.78, 3.81, 14.35], [-0.62, 6.56, 14.35], [-3.12, 6.56, 14.84], [-1.28, 3.81, 14.84], [0.1, 1.73, 15.31], [0.2, 3.46, 15.8], [-0.0, 0.0, 15.8], [0.3, 5.19, 16.28], [3.91, 7.26, 16.75], [-3.32, 3.11, 16.75], [-0.82, 3.11, 17.24], [1.41, 7.26, 17.24], [-2.2, 5.19, 17.71], [2.89, 6.91, 18.19], [-2.3, 3.46, 18.19], [-2.4, 1.73, 18.68], [-3.78, 3.81, 19.15], [-0.62, 6.56, 19.15], [-3.12, 6.56, 19.63], [-1.28, 3.81, 19.63], [0.1, 1.73, 20.11], [0.2, 3.46, 20.59], [-0.0, 0.0, 20.59], [0.29, 5.19, 21.11], [3.91, 7.24, 21.61], [-3.34, 3.09, 21.59], [-0.82, 3.09, 22.07], [1.39, 7.27, 22.06], [-2.2, 5.16, 22.52], [2.84, 6.93, 23.04], [-2.31, 3.44, 23.0], [2.97, 8.65, 23.51], [-3.76, 3.82, 24.06], [-0.52, 6.57, 23.75], [-3.06, 6.53, 24.39], [-1.31, 3.72, 24.51], [0.04, 1.74, 25.19], [0.41, 10.42, 25.34], [0.22, 6.97, 25.34], [-4.69, 5.18, 25.88], [4.33, 7.07, 26.79], [-0.31, 10.17, 26.88], [-2.29, 6.04, 49.67], [-2.65, 3.55, 50.43], [-1.62, 2.89, 48.06], [0.92, 3.72, 47.93], [0.06, 9.78, 45.76], [-2.8, 3.7, 45.8], [-1.6, 2.87, 43.6], [3.62, 7.17, 43.6], [0.04, 9.79, 41.41], [-2.82, 3.71, 41.41], [-1.6, 2.87, 39.23], [3.62, 7.17, 39.23], [0.04, 9.79, 37.04], [-2.82, 3.71, 37.04], [-1.6, 2.87, 34.86], [3.62, 7.17, 34.86], [0.01, 9.79, 32.65], [-2.85, 3.71, 32.68], [-1.65, 2.94, 30.45], [3.63, 7.22, 30.57], [0.43, 9.65, 28.66], [-2.53, 3.64, 28.08], [-7.09, 9.49, 49.67], [-7.45, 7.0, 50.43], [-6.42, 6.35, 48.06], [-3.88, 7.18, 47.93], [4.86, 6.33, 45.76], [-7.6, 7.16, 45.8], [-6.4, 6.33, 43.6], [-1.18, 10.63, 43.6], [4.84, 6.33, 41.41], [-7.62, 7.17, 41.41], [-6.4, 6.33, 39.23], [-1.18, 10.63, 39.23], [4.84, 6.33, 37.04], [-7.62, 7.17, 37.04], [-6.4, 6.33, 34.86], [-1.18, 10.63, 34.86], [4.88, 6.33, 32.69], [-7.58, 7.16, 32.66], [-6.41, 6.35, 30.4], [-1.2, 10.64, 30.48], [-4.58, 13.08, 28.61], [-7.49, 6.99, 28.07], [0.4, 9.49, 49.67], [0.05, 7.0, 50.43], [1.08, 6.35, 48.06], [3.62, 7.18, 47.93], [-2.64, 6.33, 45.76], [-0.1, 7.16, 45.8], [1.1, 6.33, 43.6], [0.93, 3.71, 43.6], [-2.65, 6.33, 41.41], [-0.13, 7.17, 41.41], [1.1, 6.33, 39.23], [0.93, 3.71, 39.23], [-2.65, 6.33, 37.04], [-0.13, 7.17, 37.04], [1.1, 6.33, 34.86], [0.93, 3.71, 34.86], [-2.65, 6.33, 32.67], [-0.12, 7.16, 32.68], [1.15, 6.31, 30.51], [0.88, 3.71, 30.63], [-2.41, 6.26, 28.47], [0.13, 7.11, 28.28], [-4.4, 12.95, 49.67], [-4.75, 10.46, 50.43], [-3.72, 9.81, 48.06], [-1.18, 10.63, 47.93], [2.16, 2.87, 45.76], [-4.9, 10.62, 45.8], [-3.7, 9.79, 43.6], [-3.87, 7.17, 43.6], [2.15, 2.87, 41.41], [-4.93, 10.63, 41.41], [-3.7, 9.79, 39.23], [-3.87, 7.17, 39.23], [2.15, 2.87, 37.04], [-4.93, 10.63, 37.04], [-3.7, 9.79, 34.86], [-3.87, 7.17, 34.86], [2.2, 2.86, 32.71], [-4.88, 10.62, 32.64], [-3.75, 9.77, 30.34], [-3.86, 7.16, 30.49], [-7.46, 9.54, 28.63], [-5.08, 10.53, 28.19]], "relaxed_positions_A": [[-1.37, 9.85, 7.17], [-2.99, 7.42, 7.35], [-7.17, 5.19, 8.21], [-2.15, 6.93, 8.68], [-1.87, 10.36, 8.65], [-1.96, 8.64, 9.29], [-3.42, 10.67, 9.46], [-5.57, 6.61, 9.47], [-8.14, 6.53, 10.09], [-0.84, 10.73, 10.02], [0.51, 8.64, 10.53], [-4.78, 3.45, 10.99], [0.37, 6.92, 11.0], [-4.71, 5.18, 11.46], [-1.12, 7.25, 11.93], [-2.89, 10.03, 11.93], [-0.41, 10.02, 12.44], [-3.61, 7.25, 12.46], [-7.2, 5.19, 12.91], [-2.1, 6.91, 13.4], [-1.91, 10.37, 13.4], [-2.0, 8.64, 13.88], [-3.39, 10.72, 14.35], [-5.62, 6.56, 14.35], [-8.12, 6.56, 14.84], [-0.89, 10.72, 14.84], [0.49, 8.64, 15.31], [-4.8, 3.46, 15.8], [0.4, 6.91, 15.8], [-4.7, 5.19, 16.28], [-1.09, 7.26, 16.75], [-2.92, 10.02, 16.75], [-0.42, 10.02, 17.24], [-3.58, 7.26, 17.24], [-7.2, 5.19, 17.71], [-2.1, 6.91, 18.19], [-1.91, 10.37, 18.19], [-2.0, 8.64, 18.68], [-3.39, 10.72, 19.15], [-5.62, 6.56, 19.15], [-8.12, 6.56, 19.63], [-0.89, 10.72, 19.63], [0.49, 8.64, 20.11], [-4.8, 3.46, 20.59], [0.4, 6.91, 20.59], [-4.7, 5.18, 21.06], [-1.13, 7.28, 21.45], [-2.89, 10.0, 21.46], [-0.43, 10.04, 22.03], [-3.57, 7.27, 22.02], [-1.84, 12.12, 22.54], [-2.06, 6.92, 22.93], [-1.96, 10.35, 22.94], [-1.98, 8.63, 23.42], [-3.48, 10.59, 23.8], [-5.67, 6.57, 24.11], [-8.12, 6.74, 24.47], [-0.95, 10.74, 24.36], [0.69, 8.71, 25.06], [-4.22, 10.3, 25.46], [-4.41, 6.87, 25.42], [-4.05, 12.08, 25.7], [-1.34, 7.45, 25.89], [-2.73, 9.85, 26.08], [-6.37, 9.85, 7.17], [-7.99, 7.42, 7.35], [2.83, 5.19, 8.21], [-7.15, 6.93, 8.68], [-6.87, 10.36, 8.65], [-6.95, 8.64, 9.29], [1.18, 3.76, 9.46], [4.42, 6.61, 9.47], [1.86, 6.53, 10.09], [-5.83, 10.73, 10.02], [-4.49, 8.64, 10.53], [-4.38, 10.36, 10.99], [-4.62, 6.92, 11.0], [-4.31, 12.09, 11.46], [-6.11, 7.25, 11.93], [1.71, 3.12, 11.93], [-5.41, 10.02, 12.44], [-8.61, 7.25, 12.46], [2.8, 5.19, 12.91], [-7.1, 6.91, 13.4], [2.7, 3.46, 13.4], [-7.0, 8.64, 13.88], [1.21, 3.81, 14.35], [4.38, 6.56, 14.35], [1.88, 6.56, 14.84], [-5.89, 10.72, 14.84], [-4.5, 8.64, 15.31], [-4.4, 10.37, 15.8], [-4.6, 6.91, 15.8], [-4.3, 12.1, 16.28], [-6.08, 7.26, 16.75], [1.68, 3.11, 16.75], [-5.42, 10.02, 17.24], [-8.58, 7.26, 17.24], [2.8, 5.19, 17.71], [-7.1, 6.91, 18.19], [2.7, 3.46, 18.19], [-7.0, 8.64, 18.68], [1.21, 3.81, 19.15], [4.38, 6.56, 19.15], [1.88, 6.56, 19.63], [-5.89, 10.72, 19.63], [-4.5, 8.64, 20.11], [-4.4, 10.37, 20.59], [-4.6, 6.91, 20.59], [-4.29, 12.1, 21.07], [-6.06, 7.24, 21.59], [1.67, 3.16, 21.61], [-5.41, 10.05, 22.05], [-8.57, 7.27, 22.04], [2.78, 5.19, 22.63], [-7.08, 6.92, 23.02], [-6.84, 10.37, 23.08], [-6.95, 8.64, 23.47], [1.28, 3.72, 24.1], [4.3, 6.63, 24.04], [1.82, 6.61, 24.55], [-5.83, 10.69, 24.55], [-4.7, 8.56, 25.1], [0.17, 3.5, 25.44], [5.37, 6.88, 25.41], [0.07, 5.22, 25.78], [-3.77, 7.11, 26.99], [1.12, 3.26, 26.85], [-1.77, 2.94, 7.17], [2.01, 7.42, 7.35], [-2.17, 5.19, 8.21], [2.84, 6.93, 8.68], [-2.27, 3.44, 8.65], [-2.35, 1.73, 9.29], [-3.82, 3.76, 9.46], [-0.57, 6.61, 9.47], [-3.14, 6.53, 10.09], [-1.23, 3.81, 10.02], [0.11, 1.72, 10.53], [0.22, 3.45, 10.99], [5.37, 6.92, 11.0], [0.29, 5.18, 11.46], [3.88, 7.25, 11.93], [-3.29, 3.12, 11.93], [-0.81, 3.11, 12.44], [1.39, 7.25, 12.46], [-2.2, 5.19, 12.91], [2.89, 6.91, 13.4], [-2.3, 3.46, 13.4], [-2.4, 1.73, 13.88], [-3.78, 3.81, 14.35], [-0.62, 6.56, 14.35], [-3.12, 6.56, 14.84], [-1.28, 3.81, 14.84], [0.1, 1.73, 15.31], [0.2, 3.46, 15.8], [0.0, 0.0, 15.8], [0.3, 5.19, 16.28], [3.91, 7.26, 16.75], [-3.32, 3.11, 16.75], [-0.82, 3.11, 17.24], [1.41, 7.26, 17.24], [-2.2, 5.19, 17.71], [2.89, 6.91, 18.19], [-2.3, 3.46, 18.19], [-2.4, 1.73, 18.68], [-3.78, 3.81, 19.15], [-0.62, 6.56, 19.15], [-3.12, 6.56, 19.63], [-1.28, 3.81, 19.63], [0.1, 1.73, 20.11], [0.2, 3.46, 20.59], [0.0, 0.0, 20.59], [0.28, 5.19, 21.07], [3.91, 7.23, 21.6], [-3.34, 3.12, 21.58], [-0.82, 3.11, 22.05], [1.38, 7.26, 22.06], [-2.19, 5.17, 22.5], [2.83, 6.92, 23.05], [-2.31, 3.45, 23.0], [2.96, 8.65, 23.48], [-3.75, 3.81, 24.04], [-0.51, 6.58, 23.74], [-3.09, 6.53, 24.34], [-1.3, 3.72, 24.48], [0.05, 1.74, 25.17], [0.42, 10.42, 25.34], [0.2, 6.97, 25.38], [-4.68, 5.18, 25.85], [4.33, 7.06, 26.77], [-0.3, 10.16, 26.87], [-2.25, 6.04, 49.61], [-2.6, 3.55, 50.38], [-1.57, 2.89, 48.0], [0.97, 3.72, 47.88], [0.11, 9.79, 45.71], [-2.75, 3.7, 45.75], [-1.55, 2.87, 43.54], [3.67, 7.17, 43.54], [0.09, 9.79, 41.36], [-2.77, 3.71, 41.36], [-1.55, 2.87, 39.17], [3.67, 7.17, 39.17], [0.09, 9.79, 36.99], [-2.77, 3.71, 36.99], [-1.55, 2.87, 34.8], [3.67, 7.17, 34.8], [0.05, 9.79, 32.62], [-2.82, 3.72, 32.62], [-1.6, 2.95, 30.41], [3.7, 7.23, 30.53], [0.53, 9.68, 28.64], [-2.44, 3.66, 27.99], [-7.05, 9.49, 49.61], [-7.4, 7.0, 50.38], [-6.37, 6.35, 48.0], [-3.83, 7.18, 47.88], [4.91, 6.33, 45.71], [-7.55, 7.16, 45.75], [-6.35, 6.33, 43.54], [-1.13, 10.63, 43.54], [4.89, 6.33, 41.36], [-7.57, 7.17, 41.36], [-6.35, 6.33, 39.17], [-1.13, 10.63, 39.17], [4.89, 6.33, 36.99], [-7.57, 7.17, 36.99], [-6.35, 6.33, 34.8], [-1.13, 10.63, 34.8], [4.95, 6.33, 32.66], [-7.52, 7.16, 32.59], [-6.35, 6.34, 30.34], [-1.14, 10.64, 30.42], [-4.54, 13.06, 28.59], [-7.46, 6.96, 27.99], [0.45, 9.49, 49.61], [0.1, 7.0, 50.38], [1.13, 6.35, 48.0], [3.67, 7.18, 47.88], [-2.59, 6.33, 45.71], [-0.06, 7.16, 45.75], [1.14, 6.33, 43.54], [0.97, 3.71, 43.54], [-2.6, 6.33, 41.36], [-0.08, 7.17, 41.36], [1.14, 6.33, 39.17], [0.97, 3.71, 39.17], [-2.6, 6.33, 36.99], [-0.08, 7.17, 36.99], [1.14, 6.33, 34.8], [0.97, 3.71, 34.8], [-2.6, 6.34, 32.63], [-0.07, 7.17, 32.61], [1.23, 6.28, 30.49], [0.92, 3.69, 30.59], [-2.3, 6.29, 28.43], [0.25, 7.13, 28.24], [-4.35, 12.95, 49.61], [-4.7, 10.46, 50.38], [-3.67, 9.81, 48.0], [-1.13, 10.63, 47.88], [2.21, 2.87, 45.71], [-4.86, 10.62, 45.75], [-3.66, 9.79, 43.54], [-3.82, 7.17, 43.54], [2.2, 2.87, 41.36], [-4.88, 10.63, 41.36], [-3.66, 9.79, 39.17], [-3.82, 7.17, 39.17], [2.2, 2.87, 36.99], [-4.88, 10.63, 36.99], [-3.66, 9.79, 34.8], [-3.82, 7.17, 34.8], [2.26, 2.85, 32.68], [-4.82, 10.62, 32.56], [-3.7, 9.76, 30.28], [-3.8, 7.14, 30.42], [-7.45, 9.5, 28.6], [-5.09, 10.52, 28.14]], "largest_force_eV_per_A": 0.142}, "notes_on_the_results": {"warnings": ["The joined cell has rearranged, moving an atom of F in AlF₃ by 2.4 Å, and another search could end elsewhere."]}, "run_times": ["structure search with the learned potential PET-MAD and D3 (280 atoms): 1,263 s on 16 vCPUs (AMD EPYC).", "r²SCAN+rVV10 potentials and edges of a bulk crystal in our DFT code, 2 runs (2 to 8 atoms): 4 to 9 s each on 16 vCPUs (AMD EPYC).", "HSE06 band edges of a bulk crystal in our DFT code, 2 runs (2 to 8 atoms): 8 to 10 s each on 16 vCPUs (AMD EPYC, Intel Xeon).", "r²SCAN+rVV10 relaxation of a slab in our DFT code, 3 runs (88 to 280 atoms): 123 to 1,319 s each on 16 vCPUs (AMD EPYC).", "r²SCAN+rVV10 single point of a slab in our DFT code (280 atoms): 337 s on 60 vCPUs (AMD EPYC).", "r²SCAN+rVV10 single point of a slab in our DFT code, 2 runs (88 to 192 atoms): 90 to 145 s each on 16 vCPUs (AMD EPYC, Intel Xeon)."]}